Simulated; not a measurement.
{"film": "amorphous In–Ga–Zn oxide (In:Ga:Zn = 2:1:2)", "defect": "an added N₂ molecule", "series": "N₂ molecules in amorphous In–Ga–Zn oxide (In:Ga:Zn = 2:1:2), from site to site", "method": "Plane-wave PAW DFT in our DFT code, at the one k-point (¼, ¼, ¼) and at the film's own fixed lattice. r²SCAN found the structures, with the middle of a smooth cutoff at 330 eV in the searches and then at 540 eV. HSE06, DD-PBE0 and HISS are single points at those structures, at 510 eV. DD-PBE0 has 1/ε∞ = 0.265 of exact exchange, by the film's calculated ε∞, and HISS is a double range-separated hybrid. An even number of electrons was relaxed without spin, and then tested for a lower magnetic state in r²SCAN, but not in the hybrids. \"HSE06, relaxed\" is no single point, but has each structure converged again in HSE06. At each charge DFT relaxed starting structures about the site. Where a first round of those gave a form of the wanted sort, with an even number of electrons, a learned potential proposed more. The lowest form of that sort was taken, which needn't be the lowest in the cell. Where hops were searched, it then settled, step by step, into any lower minimum that it reaches with its charge kept, either over less than 0.2 eV or, if that minimum is no hop away, by a way no higher than its lowest hop. The film wasn't annealed about it. Only whole, neutral N₂ was searched. The first starts lay within about 3.5 Å of the chosen O, and were followed wherever they relaxed to. No dispersion correction was added, which would lower a molecule's energy in the film. Its turning and rattling are treated as harmonic vibrations, which is crude in a wide void. A hop moves the defect by over 1.5 Å, or changes which anions are bonded to each other. It keeps its charge all the way, and in r²SCAN has a barrier back of at least 0.15 eV. Ways on which the charge leaves for a band weren't aimed at, and don't count. A hop may only cross the void that it's in, and leaving that can take several times as much, so the lowest doesn't show how mobile it is. It starts beside its cell's widest void, so the barriers to leaving that are probably higher than those between narrower places. A hop's barrier is r²SCAN's highest saddle over the start, with no zero-point energy or correction for images. Where it has several, those within 0.1 eV of that one were tested too, and some lower ones, as where its prefactor is large. Its rate adds the waiting time over any of them that lengthens the wait by a quarter or more in some method. An untested one may still be the slowest. A rate is along that one way, and counts no time in any minimum but the start. A hop's end may fall further. A single hop may be undone, so these aren't the activation energies of diffusion. Climbing-image nudged elastic bands (NEBs) ran towards the likeliest neighbouring minima. A saddle was sought at each hump, and any that converged was relaxed down both sides, until saddles, or NEBs with no hump, joined the two ends, or a few rounds had run. The lowest hops found are given, with each sort of end in turn. Rates are from harmonic transition-state theory with quantum modes and no thermal expansion, times Skodje and Truhlar's tunnelling factor for a parabolic barrier. A prefactor is one saddle's rate divided by exp(−barrier/kT), so it includes the zero-point energy, which the barrier leaves out. Every method's rate has r²SCAN's prefactor, in which any other mode within 15 cm⁻¹ of zero counts as 15. The modes are the whole cell's, at the lower cutoff. Structures and charges are r²SCAN's. A way that was still unjoined after a few rounds of NEBs was dropped, unless those put it under every joined hop, in which case more were run. In, Ga and Zn count as bonded to O, F or N within 2.65, 2.35 and 2.5 Å, and to Cl within 0.35 more. Two anions are bonded within 2.1 Å, or 2.3 with Cl. A metal's count of O leaves out an added O₂. Its bond to O is broken or made if it passes that length by 0.15 Å on both sides.", "film's_making": "The film is modelled by 7 cubic, periodic and stoichiometric cells of 161 atoms, with no surface and no hydrogen of their own. A learned potential cooled each from a melt, at 10 K/ps from 1,900 to 700 K, at no pressure. 1 more of this film's cells was dropped for beginning to crystallise. r²SCAN relaxed the cells to zero pressure, though a cube keeps a shear stress of about 1 GPa, and aged them: it put a vacancy (neutral, and +2) or a proton at each O, or a hydride beside each metal atom, relaxed, undid that and relaxed again, and kept any form that was over 0.04 eV lower with no O–O or metal–metal bond. A wider search can still find lower ones. A sputtered or ALD film isn't made so, and its structure may differ.", "known_errors": "At 14 sites of seven such defects in two compositions, r²SCAN's search was repeated with about twice the starts and paths. Two, of F and Cl in an O's place, found lower starts and hadn't ended. Of the others' 14 lowest barriers, eight stayed within 0.05 eV, and six fell, by 3 to 23%, so a lower hop is often missed. Converged again in cells four times as large, in r²SCAN at the lower cutoff, 13 barriers moved by 0.06 eV (root mean square; 4% of their mean), and one of them by about 20%. Another, which moves 26 atoms, didn't converge there. At the same structures, 94 r²SCAN barriers, none of them O₂'s, differed in VASP by 0.05 eV (root mean square; 4% of their mean), and the oxide ion's by 9%. Against the RPA at the same structures, 131 barriers of F, Cl, N₂ and the oxide ion differed by 8% in r²SCAN, 4% in HSE06, 5% in DD-PBE0 and 14% in HISS (root mean squares, over their mean of 1.3 eV). These defects' prefactors weren't tested, and nor was the harmonic approximation.", "lab_check": "We know of no measured barrier or rate that is surely this defect's, so these values are unchecked.", "cell": {"atoms": "In28 Ga14 Zn28 O91", "side_Å": 12.62, "film's_density_g/cm³": 6.03}, "site": "cell 3, site 156, an O that was chosen beside its cell's widest void", "charges": [{"charge": "0", "start": {"it_is": "an N₂ molecule", "bonds": ["N–N at 1.095 Å"], "its_anions": [{"atom": "N", "its_metals_(and_how_many_O_each_has)": "none", "Bader_charge_e": 0.01}, {"atom": "N", "its_metals_(and_how_many_O_each_has)": "none", "Bader_charge_e": -0.1}]}, "search": "36 relaxations at neighbouring places, 31 NEBs and 20 saddles, some of which may be the same", "hops": [{"hop": "N₂ moves to another place", "its_move_Å": 1.87, "saddles_on_the_way": 2, "film's_change": {"furthest_move": "N by 2.44 Å", "move_over_0.5_Å": "2 N, 2 Zn and 3 O", "bonds_broken": "1 Zn–O", "bonds_made": "1 In–O and 4 Zn–O"}, "saddle": {"its_unstable_mode_moves_most": "N", "bonds": ["N–N at 1.098 Å"], "its_anions": [{"atom": "N", "its_metals_(and_how_many_O_each_has)": "Zn at 2.37 Å (4 O)", "Bader_charge_e": -0.04}, {"atom": "N", "its_metals_(and_how_many_O_each_has)": "none", "Bader_charge_e": -0.07}], "atoms_within_3.5_Å_of_the_moving_N_xyz": "N 0.00 0.00 0.00; N 0.54 -0.02 -0.95; O -1.14 -2.09 0.53; O 0.69 2.42 0.34; Zn -0.13 1.75 2.06; Zn 2.17 1.69 -0.69; O -1.94 0.79 2.08; Ga -2.52 -1.47 -0.50; O 1.85 -2.24 -1.05; Zn -1.85 -1.21 2.18; O -2.04 -1.01 -2.18; In 0.27 -3.35 -0.44; In -1.03 3.10 -1.12; Ga -3.08 1.49 0.64", "imaginary_wavenumber_cm⁻¹": 149}, "end": {"it_is": "an N₂ molecule", "bonds": ["N–N at 1.099 Å"], "its_anions": [{"atom": "N", "its_metals_(and_how_many_O_each_has)": "Zn at 2.31 Å (4 O)", "Bader_charge_e": -0.01}, {"atom": "N", "its_metals_(and_how_many_O_each_has)": "Zn at 2.46 Å (4 O)", "Bader_charge_e": -0.11}]}, "end_over_the_start_eV": {"r²SCAN": 0.5, "HSE06": 0.61, "DD-PBE0": 0.62, "HISS": 0.84, "HSE06, relaxed": 0.61}, "barrier_eV": {"r²SCAN": 0.67, "HSE06": 0.71, "DD-PBE0": 0.72, "HISS": 0.88, "HSE06, relaxed": 0.71}, "barrier's_range_across_methods": {"eV": 0.21, "percent_of_their_mean": 28}, "zero-point_change_eV": -0.05, "other_saddles_that_slow_it": [{"over_r²SCAN's_highest_eV": {"r²SCAN": -0.11, "HSE06": -0.08, "DD-PBE0": -0.09, "HISS": -0.17}, "imaginary_wavenumber_cm⁻¹": 53, "zero-point_change_eV": -0.02, "prefactor_THz": {"100 °C": 9.4, "250 °C": 9.2, "400 °C": 9.0}}], "rates": {"100 °C": {"prefactor_THz": 39.0, "log10_of_the_rate_per_second": {"r²SCAN": 4.5, "HSE06": 3.9, "DD-PBE0": 3.8, "HISS": 1.7, "HSE06, relaxed": 3.9}, "range_in_decades": 2.7}, "250 °C": {"prefactor_THz": 32.0, "log10_of_the_rate_per_second": {"r²SCAN": 6.9, "HSE06": 6.5, "DD-PBE0": 6.4, "HISS": 5.0, "HSE06, relaxed": 6.5}, "range_in_decades": 1.9}, "400 °C": {"prefactor_THz": 29.0, "log10_of_the_rate_per_second": {"r²SCAN": 8.3, "HSE06": 7.9, "DD-PBE0": 7.8, "HISS": 6.8, "HSE06, relaxed": 7.9}, "range_in_decades": 1.4}}, "notes": ["In HISS there is little or no barrier back, so the end wouldn't last.", "Its rates count the other saddle given too, while the barrier and the prefactor beside them are those of r²SCAN's highest alone. A height over it is from single points at both saddles, as the search left them, with spin tested only at a narrow gap. Relaxed HSE06 takes HSE06's."]}], "barriers_of_the_other_hops_that_were_found,_in_r²SCAN_at_the_lower_cutoff_eV": [1.9, 3.93], "notes": ["While its hops were searched, it settled 0.18 eV under the first search's lowest form, in r²SCAN, and they start from there."]}], "note_on_the_runs": "A run of rough relaxations has up to four, with the time of all and the steps of the longest.", "run_times": ["rough r²SCAN relaxations of a search, in our DFT code, 9 runs (163 atoms): 413 to 1,181 s each on 4 vCPUs (AMD EPYC, Intel Xeon).", "rough r²SCAN bands, with their saddles and descents, in our DFT code, 31 runs (163 atoms): 112 to 4,586 s each on 4 vCPUs (AMD EPYC, Intel Xeon).", "r²SCAN saddle search and single point, in our DFT code (163 atoms): 603 s on 8 vCPUs (Intel Xeon).", "single points in HSE06, DD-PBE0, HISS, with the search for lower states, in our DFT code, 2 runs (163 atoms): 44 to 50 s each on one H100.", "HSE06 saddle search and single point, in our DFT code (163 atoms): 53 s on one H100.", "r²SCAN relaxation and single point, in our DFT code (163 atoms): 309 s on 8 vCPUs (Intel Xeon).", "HSE06 relaxation and single point, in our DFT code (163 atoms): 23 s on one H100.", "the whole cell's rough r²SCAN force constants, by finite differences, in our DFT code, 3 runs (163 atoms): 216 to 271 s each on one H100.", "single points in r²SCAN, HSE06, DD-PBE0, HISS, with the search for lower states, in our DFT code, 2 runs (163 atoms): 41 to 46 s each on one H100."]}